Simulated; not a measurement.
{"series": "Thermal ALD on Ru(10-11) with Al(CH3)3", "what_changes": "the metal's precursor", "about": "These values are gathered from the members' own records, and the series may have further members that aren't given here. A pair of members is compared in the methods that have both. The methods disagree on it if two put it in opposite orders, each by more than any stated margin, and it's otherwise too close to tell if one is within that margin. Signs are counted likewise. A percentage is null where the mean size is within the margin. Agreement between methods doesn't show that they're right.", "quantities": [{"quantity": "the lowest temperature at which one dose of the precursor by itself leaves a C atom a nm² in broken ligands, in K", "methods_and_checks": ["Our own mean-field simulations of thermal ALD on one face of the film, every 25 °C from 50 to 650 °C, with rate constants from plane-wave DFT: rev-vdW-DF2's structures and vibrations, and each functional's single points. Doses are 10 Pa of the precursor for 2 s and 100 Pa of each co-reactant for 10 s. optB88-vdW is close kin to rev-vdW-DF2, and RPBE has no dispersion, which can give a molecule a false barrier to landing. The model has only the film's own surface and buries free carbon only where a quantity says so, so it can miss the decomposition that ends a real window. It assumes that by-products never return, so that an uphill cycle can run, that a dose of Si or B limits itself, and that just one layer of a compound film can react in a cycle, and mixes freely. It also assumes that H and a co-reactant's own species don't crowd the precursor's, though in DFT's layers they do. Many windows rest on that, so a note gives rev-vdW-DF2's value with shared crowding where it differs. Each cycle has its own list of steps, whose choice can change a carbon-bearing precursor's growth hundreds of times, and decide whether there is any. A full layer can jam, since a step's products need their whole size in it, which can give a false lack of growth. Growth can be very sensitive to those sizes: making one residue 7% smaller cut one cycle's a hundredfold, and giving fragments that differ only in H their own sizes, in place of one, moved some onsets by over 200 K, in several functionals alike. Growth counts as the film's where it's near its composition, the precursor doesn't go on depositing with its residues, and no one foreign solid stays favoured, with over one atom a nm² of its foreign elements on the face, through all the doses (in unlimited growth, the precursor's) of the last cycle, or of most of the last ones where they swing. One usually is after some dose, so a real film may be impure. Growth doesn't count as self-limited where a longer dose of the precursor, or of a co-reactant with Al or Zn, was found to raise the deposit steeply, to several layers. All four functionals put every checked deposition from a halide, a carbonyl or RuO4 too far uphill, by about half of its enthalpy's mean size, so a lack of growth, or etching, may be false even where they agree. This model missed our pass mark against published processes (70% of each outcome right, and temperatures within 50 K, better than guessing their median and 75% in order). So did an earlier version, whose cases guided its changes. It ran at its own doses, on flat faces, and is fitted to no case, but wasn't built blind to any. Growth counted, self-limited or not, at any temperature that the paper tried, unless one foreign solid stayed favoured. The figures are rev-vdW-DF2's. Its new cases are too few for a pass. Of 6 processes that grew the metal, it grew it in 3, but all of those are just old cases with one more dose. In 6 that grew an oxide or a nitride, it grew no metal, but nothing else either. For 7 precursors, its temperatures of decomposition were a mean 219 K from the published ones (42% of the absolute temperature; +162 K with its sign), or 120 K (23%; +40 K) if their carbon can become graphite, against 85 K for guessing their median. Many of the published ones are only upper bounds, and one is disputed. On the old cases, which are no test of the changes, it grew the metal in 19 of the 24 that did (RPBE in 4, and rev-vdW-DF2 in 2 if every adsorbate crowds every other), and wrongly in 3 of the 11 that didn't. It was off by 78 K (16%; +58 K) in 18 lowest reported temperatures of growth, against 47 K for guessing, and by 267 K (50%; +255 K) in 8 of decomposition, or 126 K (24%; +37 K) with graphite, against 86 K. Temperatures outside 50 to 650 °C count as those ends, and without graphite 9 of the 15 precursors didn't decompose below 650 °C. Most of the processes that grew the metal burn the ligands of Ru, Rh or Ir, and none confirms the model's growth from a chloride, or of a silicide or an aluminide. The model also missed our pass mark on published processes for Co, Cu, Ni, Pt, W and four nitrides, with no silicide or aluminide among them. They were listed beforehand, but the model was then changed after runs on closely related cycles, and a few weren't calculated. In rev-vdW-DF2 it grew the metal in 13 of 15 that did (7 if every adsorbate crowds every other, and 4 in RPBE), though two of those were only a Cu precursor's own decomposition. The count stayed at 13 until more of nitrogen's steps were added, which made it 14, but that came after these results had been seen, so the gain is no test. It grew the metal in just 2 of 12 more that had been set aside as poorer tests. It grew a conducting nitride in 2 of 10 that did, and only from 450 °C. Of 28 that gave an oxide, another nitride or nothing, it wrongly grew the conductor in 11 (4 with that crowding), and nothing in 14. With O₂ or O₃ as the only co-reactant, all 12 processes of Co, Cu, Ni and W really gave oxides, but it gave the metal in 7. It was off by a mean 122 K (23% of the absolute temperature; +89 K with its sign) in 11 lowest reported temperatures of growth, most of all on the nitrides, against 79 K for guessing their median. In 11 temperatures of decomposition, many only bounds and none on Cu or Ni, it was off by 264 K (51%; +264 K), or 135 K (26%; +84 K) with graphite, against 66 K. Those figures count as 650 °C the 2 that didn't grow below that, and the 7 that didn't decompose (1 with graphite)."], "members": [{"member": "Ru(Me-amd)2(CO)2", "note": "Perhaps lower in rev-vdW-DF2, r²SCAN+rVV10, optB88-vdW and RPBE. As the precursor lands, a ligand already lets go of much of its hold on the metal, so its binding includes that, and its first barriers aren't those of the whole molecule. Whether a search finds such a form is partly chance, and can make similar precursors' binding differ by over 2 eV. The precursor's carbon has no sink in the model's main runs, so any that stays shuts the face, and limits the growth by assumption. A lack of deposition by the precursor alone, or a window's upper end, is therefore no sign that it's stable. In the other limit, if its carbon can also become graphite with no barrier, which may be too easy, the precursor alone first goes on depositing at 125 °C in rev-vdW-DF2. Only bare C atoms and chains become graphite, so any other fragments can jam the face, and delay that by over 100 K.", "rev-vdW-DF2": 323.0, "r²SCAN+rVV10": 323.0, "optB88-vdW": 323.0, "RPBE": 323.0}, {"member": "Ru(acac)2(CO)2", "note": "Perhaps lower in rev-vdW-DF2, r²SCAN+rVV10, optB88-vdW and RPBE. As the precursor lands, a ligand already lets go of much of its hold on the metal, so its binding includes that, and its first barriers aren't those of the whole molecule. Whether a search finds such a form is partly chance, and can make similar precursors' binding differ by over 2 eV. The precursor's carbon has no sink in the model's main runs, so any that stays shuts the face, and limits the growth by assumption. A lack of deposition by the precursor alone, or a window's upper end, is therefore no sign that it's stable. In the other limit, if its carbon can also become graphite with no barrier, which may be too easy, the precursor alone first goes on depositing at 150 °C in rev-vdW-DF2. Only bare C atoms and chains become graphite, so any other fragments can jam the face, and delay that by over 100 K.", "rev-vdW-DF2": 323.0, "r²SCAN+rVV10": 323.0, "optB88-vdW": 323.0, "RPBE": 323.0}, {"member": "Ru(acac)3", "note": "Perhaps lower in rev-vdW-DF2, r²SCAN+rVV10, optB88-vdW and RPBE. As the precursor lands, a ligand already lets go of much of its hold on the metal, so its binding includes that, and its first barriers aren't those of the whole molecule. Whether a search finds such a form is partly chance, and can make similar precursors' binding differ by over 2 eV. The precursor's carbon has no sink in the model's main runs, so any that stays shuts the face, and limits the growth by assumption. A lack of deposition by the precursor alone, or a window's upper end, is therefore no sign that it's stable. In the other limit, if its carbon can also become graphite with no barrier, which may be too easy, the precursor alone first goes on depositing at 175 °C in rev-vdW-DF2. Only bare C atoms and chains become graphite, so any other fragments can jam the face, and delay that by over 100 K.", "rev-vdW-DF2": 323.0, "r²SCAN+rVV10": 323.0, "optB88-vdW": 323.0, "RPBE": 323.0}], "agreement": {"margin": 25.0, "all methods but RPBE": {"on_each_member's_sign": {"agree": 3, "disagree": 0}, "on_each_pair's_order": {"agree": 0, "disagree": 0, "too_close_to_tell": 3}}, "all methods": {"on_each_member's_sign": {"agree": 3, "disagree": 0}, "on_each_pair's_order": {"agree": 0, "disagree": 0, "too_close_to_tell": 3}}, "r²SCAN+rVV10 against rev-vdW-DF2": {"on_each_member's_sign": {"agree": 3, "disagree": 0}, "on_each_pair's_order": {"agree": 0, "disagree": 0, "too_close_to_tell": 3}, "mean_difference": 0.0, "mean_absolute_difference_as_percent_of_the_mean_size": 0.0, "mean_absolute_difference_in_changes_between_members_as_percent_of_their_mean_size": null}, "optB88-vdW against rev-vdW-DF2": {"on_each_member's_sign": {"agree": 3, "disagree": 0}, "on_each_pair's_order": {"agree": 0, "disagree": 0, "too_close_to_tell": 3}, "mean_difference": 0.0, "mean_absolute_difference_as_percent_of_the_mean_size": 0.0, "mean_absolute_difference_in_changes_between_members_as_percent_of_their_mean_size": null}, "RPBE against rev-vdW-DF2": {"on_each_member's_sign": {"agree": 3, "disagree": 0}, "on_each_pair's_order": {"agree": 0, "disagree": 0, "too_close_to_tell": 3}, "mean_difference": 0.0, "mean_absolute_difference_as_percent_of_the_mean_size": 0.0, "mean_absolute_difference_in_changes_between_members_as_percent_of_their_mean_size": null}}}, {"quantity": "the lowest temperature at which the precursor by itself goes on depositing if its carbon can also become graphite with no barrier, in K", "methods_and_checks": ["Our own mean-field simulations of thermal ALD on one face of the film, every 25 °C from 50 to 650 °C, with rate constants from plane-wave DFT: rev-vdW-DF2's structures and vibrations, and each functional's single points. Doses are 10 Pa of the precursor for 2 s and 100 Pa of each co-reactant for 10 s. optB88-vdW is close kin to rev-vdW-DF2, and RPBE has no dispersion, which can give a molecule a false barrier to landing. The model has only the film's own surface and buries free carbon only where a quantity says so, so it can miss the decomposition that ends a real window. It assumes that by-products never return, so that an uphill cycle can run, that a dose of Si or B limits itself, and that just one layer of a compound film can react in a cycle, and mixes freely. It also assumes that H and a co-reactant's own species don't crowd the precursor's, though in DFT's layers they do. Many windows rest on that, so a note gives rev-vdW-DF2's value with shared crowding where it differs. Each cycle has its own list of steps, whose choice can change a carbon-bearing precursor's growth hundreds of times, and decide whether there is any. A full layer can jam, since a step's products need their whole size in it, which can give a false lack of growth. Growth can be very sensitive to those sizes: making one residue 7% smaller cut one cycle's a hundredfold, and giving fragments that differ only in H their own sizes, in place of one, moved some onsets by over 200 K, in several functionals alike. Growth counts as the film's where it's near its composition, the precursor doesn't go on depositing with its residues, and no one foreign solid stays favoured, with over one atom a nm² of its foreign elements on the face, through all the doses (in unlimited growth, the precursor's) of the last cycle, or of most of the last ones where they swing. One usually is after some dose, so a real film may be impure. Growth doesn't count as self-limited where a longer dose of the precursor, or of a co-reactant with Al or Zn, was found to raise the deposit steeply, to several layers. All four functionals put every checked deposition from a halide, a carbonyl or RuO4 too far uphill, by about half of its enthalpy's mean size, so a lack of growth, or etching, may be false even where they agree. This model missed our pass mark against published processes (70% of each outcome right, and temperatures within 50 K, better than guessing their median and 75% in order). So did an earlier version, whose cases guided its changes. It ran at its own doses, on flat faces, and is fitted to no case, but wasn't built blind to any. Growth counted, self-limited or not, at any temperature that the paper tried, unless one foreign solid stayed favoured. The figures are rev-vdW-DF2's. Its new cases are too few for a pass. Of 6 processes that grew the metal, it grew it in 3, but all of those are just old cases with one more dose. In 6 that grew an oxide or a nitride, it grew no metal, but nothing else either. For 7 precursors, its temperatures of decomposition were a mean 219 K from the published ones (42% of the absolute temperature; +162 K with its sign), or 120 K (23%; +40 K) if their carbon can become graphite, against 85 K for guessing their median. Many of the published ones are only upper bounds, and one is disputed. On the old cases, which are no test of the changes, it grew the metal in 19 of the 24 that did (RPBE in 4, and rev-vdW-DF2 in 2 if every adsorbate crowds every other), and wrongly in 3 of the 11 that didn't. It was off by 78 K (16%; +58 K) in 18 lowest reported temperatures of growth, against 47 K for guessing, and by 267 K (50%; +255 K) in 8 of decomposition, or 126 K (24%; +37 K) with graphite, against 86 K. Temperatures outside 50 to 650 °C count as those ends, and without graphite 9 of the 15 precursors didn't decompose below 650 °C. Most of the processes that grew the metal burn the ligands of Ru, Rh or Ir, and none confirms the model's growth from a chloride, or of a silicide or an aluminide. The model also missed our pass mark on published processes for Co, Cu, Ni, Pt, W and four nitrides, with no silicide or aluminide among them. They were listed beforehand, but the model was then changed after runs on closely related cycles, and a few weren't calculated. In rev-vdW-DF2 it grew the metal in 13 of 15 that did (7 if every adsorbate crowds every other, and 4 in RPBE), though two of those were only a Cu precursor's own decomposition. The count stayed at 13 until more of nitrogen's steps were added, which made it 14, but that came after these results had been seen, so the gain is no test. It grew the metal in just 2 of 12 more that had been set aside as poorer tests. It grew a conducting nitride in 2 of 10 that did, and only from 450 °C. Of 28 that gave an oxide, another nitride or nothing, it wrongly grew the conductor in 11 (4 with that crowding), and nothing in 14. With O₂ or O₃ as the only co-reactant, all 12 processes of Co, Cu, Ni and W really gave oxides, but it gave the metal in 7. It was off by a mean 122 K (23% of the absolute temperature; +89 K with its sign) in 11 lowest reported temperatures of growth, most of all on the nitrides, against 79 K for guessing their median. In 11 temperatures of decomposition, many only bounds and none on Cu or Ni, it was off by 264 K (51%; +264 K), or 135 K (26%; +84 K) with graphite, against 66 K. Those figures count as 650 °C the 2 that didn't grow below that, and the 7 that didn't decompose (1 with graphite)."], "members": [{"member": "Ru(Me-amd)2(CO)2", "note": "No temperature can be given in RPBE. With shared crowding, 423 K. As the precursor lands, a ligand already lets go of much of its hold on the metal, so its binding includes that, and its first barriers aren't those of the whole molecule. Whether a search finds such a form is partly chance, and can make similar precursors' binding differ by over 2 eV. The precursor's carbon has no sink in the model's main runs, so any that stays shuts the face, and limits the growth by assumption. A lack of deposition by the precursor alone, or a window's upper end, is therefore no sign that it's stable. In the other limit, if its carbon can also become graphite with no barrier, which may be too easy, the precursor alone first goes on depositing at 125 °C in rev-vdW-DF2. Only bare C atoms and chains become graphite, so any other fragments can jam the face, and delay that by over 100 K.", "rev-vdW-DF2": 398.0, "r²SCAN+rVV10": 448.0, "optB88-vdW": 398.0}, {"member": "Ru(acac)2(CO)2", "note": "No temperature can be given in RPBE. With shared crowding, 398 K. As the precursor lands, a ligand already lets go of much of its hold on the metal, so its binding includes that, and its first barriers aren't those of the whole molecule. Whether a search finds such a form is partly chance, and can make similar precursors' binding differ by over 2 eV. The precursor's carbon has no sink in the model's main runs, so any that stays shuts the face, and limits the growth by assumption. A lack of deposition by the precursor alone, or a window's upper end, is therefore no sign that it's stable. In the other limit, if its carbon can also become graphite with no barrier, which may be too easy, the precursor alone first goes on depositing at 150 °C in rev-vdW-DF2. Only bare C atoms and chains become graphite, so any other fragments can jam the face, and delay that by over 100 K.", "rev-vdW-DF2": 423.0, "r²SCAN+rVV10": 448.0, "optB88-vdW": 423.0}, {"member": "Ru(acac)3", "note": "No temperature can be given in RPBE. As the precursor lands, a ligand already lets go of much of its hold on the metal, so its binding includes that, and its first barriers aren't those of the whole molecule. Whether a search finds such a form is partly chance, and can make similar precursors' binding differ by over 2 eV. The precursor's carbon has no sink in the model's main runs, so any that stays shuts the face, and limits the growth by assumption. A lack of deposition by the precursor alone, or a window's upper end, is therefore no sign that it's stable. In the other limit, if its carbon can also become graphite with no barrier, which may be too easy, the precursor alone first goes on depositing at 175 °C in rev-vdW-DF2. Only bare C atoms and chains become graphite, so any other fragments can jam the face, and delay that by over 100 K.", "rev-vdW-DF2": 448.0, "r²SCAN+rVV10": 473.0, "optB88-vdW": 448.0}], "agreement": {"margin": 25.0, "all methods": {"on_each_member's_sign": {"agree": 3, "disagree": 0}, "on_each_pair's_order": {"agree": 0, "disagree": 0, "too_close_to_tell": 3}}, "r²SCAN+rVV10 against rev-vdW-DF2": {"on_each_member's_sign": {"agree": 3, "disagree": 0}, "on_each_pair's_order": {"agree": 0, "disagree": 0, "too_close_to_tell": 3}, "mean_difference": 33.3, "mean_absolute_difference_as_percent_of_the_mean_size": 7.9, "mean_absolute_difference_in_changes_between_members_as_percent_of_their_mean_size": 50.0}, "optB88-vdW against rev-vdW-DF2": {"on_each_member's_sign": {"agree": 3, "disagree": 0}, "on_each_pair's_order": {"agree": 1, "disagree": 0, "too_close_to_tell": 2}, "mean_difference": 0.0, "mean_absolute_difference_as_percent_of_the_mean_size": 0.0, "mean_absolute_difference_in_changes_between_members_as_percent_of_their_mean_size": 0.0}}}, {"quantity": "the width of the film's window of self-limited growth up to 400 °C, in K (25 for each temperature in it)", "methods_and_checks": ["Our own mean-field simulations of thermal ALD on one face of the film, every 25 °C from 50 to 650 °C, with rate constants from plane-wave DFT: rev-vdW-DF2's structures and vibrations, and each functional's single points. Doses are 10 Pa of the precursor for 2 s and 100 Pa of each co-reactant for 10 s. optB88-vdW is close kin to rev-vdW-DF2, and RPBE has no dispersion, which can give a molecule a false barrier to landing. The model has only the film's own surface and buries free carbon only where a quantity says so, so it can miss the decomposition that ends a real window. It assumes that by-products never return, so that an uphill cycle can run, that a dose of Si or B limits itself, and that just one layer of a compound film can react in a cycle, and mixes freely. It also assumes that H and a co-reactant's own species don't crowd the precursor's, though in DFT's layers they do. Many windows rest on that, so a note gives rev-vdW-DF2's value with shared crowding where it differs. Each cycle has its own list of steps, whose choice can change a carbon-bearing precursor's growth hundreds of times, and decide whether there is any. A full layer can jam, since a step's products need their whole size in it, which can give a false lack of growth. Growth can be very sensitive to those sizes: making one residue 7% smaller cut one cycle's a hundredfold, and giving fragments that differ only in H their own sizes, in place of one, moved some onsets by over 200 K, in several functionals alike. Growth counts as the film's where it's near its composition, the precursor doesn't go on depositing with its residues, and no one foreign solid stays favoured, with over one atom a nm² of its foreign elements on the face, through all the doses (in unlimited growth, the precursor's) of the last cycle, or of most of the last ones where they swing. One usually is after some dose, so a real film may be impure. Growth doesn't count as self-limited where a longer dose of the precursor, or of a co-reactant with Al or Zn, was found to raise the deposit steeply, to several layers. All four functionals put every checked deposition from a halide, a carbonyl or RuO4 too far uphill, by about half of its enthalpy's mean size, so a lack of growth, or etching, may be false even where they agree. This model missed our pass mark against published processes (70% of each outcome right, and temperatures within 50 K, better than guessing their median and 75% in order). So did an earlier version, whose cases guided its changes. It ran at its own doses, on flat faces, and is fitted to no case, but wasn't built blind to any. Growth counted, self-limited or not, at any temperature that the paper tried, unless one foreign solid stayed favoured. The figures are rev-vdW-DF2's. Its new cases are too few for a pass. Of 6 processes that grew the metal, it grew it in 3, but all of those are just old cases with one more dose. In 6 that grew an oxide or a nitride, it grew no metal, but nothing else either. For 7 precursors, its temperatures of decomposition were a mean 219 K from the published ones (42% of the absolute temperature; +162 K with its sign), or 120 K (23%; +40 K) if their carbon can become graphite, against 85 K for guessing their median. Many of the published ones are only upper bounds, and one is disputed. On the old cases, which are no test of the changes, it grew the metal in 19 of the 24 that did (RPBE in 4, and rev-vdW-DF2 in 2 if every adsorbate crowds every other), and wrongly in 3 of the 11 that didn't. It was off by 78 K (16%; +58 K) in 18 lowest reported temperatures of growth, against 47 K for guessing, and by 267 K (50%; +255 K) in 8 of decomposition, or 126 K (24%; +37 K) with graphite, against 86 K. Temperatures outside 50 to 650 °C count as those ends, and without graphite 9 of the 15 precursors didn't decompose below 650 °C. Most of the processes that grew the metal burn the ligands of Ru, Rh or Ir, and none confirms the model's growth from a chloride, or of a silicide or an aluminide. The model also missed our pass mark on published processes for Co, Cu, Ni, Pt, W and four nitrides, with no silicide or aluminide among them. They were listed beforehand, but the model was then changed after runs on closely related cycles, and a few weren't calculated. In rev-vdW-DF2 it grew the metal in 13 of 15 that did (7 if every adsorbate crowds every other, and 4 in RPBE), though two of those were only a Cu precursor's own decomposition. The count stayed at 13 until more of nitrogen's steps were added, which made it 14, but that came after these results had been seen, so the gain is no test. It grew the metal in just 2 of 12 more that had been set aside as poorer tests. It grew a conducting nitride in 2 of 10 that did, and only from 450 °C. Of 28 that gave an oxide, another nitride or nothing, it wrongly grew the conductor in 11 (4 with that crowding), and nothing in 14. With O₂ or O₃ as the only co-reactant, all 12 processes of Co, Cu, Ni and W really gave oxides, but it gave the metal in 7. It was off by a mean 122 K (23% of the absolute temperature; +89 K with its sign) in 11 lowest reported temperatures of growth, most of all on the nitrides, against 79 K for guessing their median. In 11 temperatures of decomposition, many only bounds and none on Cu or Ni, it was off by 264 K (51%; +264 K), or 135 K (26%; +84 K) with graphite, against 66 K. Those figures count as 650 °C the 2 that didn't grow below that, and the 7 that didn't decompose (1 with graphite)."], "members": [{"member": "Ru(Me-amd)2(CO)2", "note": "As the precursor lands, a ligand already lets go of much of its hold on the metal, so its binding includes that, and its first barriers aren't those of the whole molecule. Whether a search finds such a form is partly chance, and can make similar precursors' binding differ by over 2 eV. The precursor's carbon has no sink in the model's main runs, so any that stays shuts the face, and limits the growth by assumption. A lack of deposition by the precursor alone, or a window's upper end, is therefore no sign that it's stable. In the other limit, if its carbon can also become graphite with no barrier, which may be too easy, the precursor alone first goes on depositing at 125 °C in rev-vdW-DF2. Only bare C atoms and chains become graphite, so any other fragments can jam the face, and delay that by over 100 K.", "rev-vdW-DF2": 0.0, "r²SCAN+rVV10": 0.0, "optB88-vdW": 0.0, "RPBE": 0.0}, {"member": "Ru(acac)2(CO)2", "note": "As the precursor lands, a ligand already lets go of much of its hold on the metal, so its binding includes that, and its first barriers aren't those of the whole molecule. Whether a search finds such a form is partly chance, and can make similar precursors' binding differ by over 2 eV. The precursor's carbon has no sink in the model's main runs, so any that stays shuts the face, and limits the growth by assumption. A lack of deposition by the precursor alone, or a window's upper end, is therefore no sign that it's stable. In the other limit, if its carbon can also become graphite with no barrier, which may be too easy, the precursor alone first goes on depositing at 150 °C in rev-vdW-DF2. Only bare C atoms and chains become graphite, so any other fragments can jam the face, and delay that by over 100 K.", "rev-vdW-DF2": 0.0, "r²SCAN+rVV10": 0.0, "optB88-vdW": 0.0, "RPBE": 0.0}, {"member": "Ru(acac)3", "note": "As the precursor lands, a ligand already lets go of much of its hold on the metal, so its binding includes that, and its first barriers aren't those of the whole molecule. Whether a search finds such a form is partly chance, and can make similar precursors' binding differ by over 2 eV. The precursor's carbon has no sink in the model's main runs, so any that stays shuts the face, and limits the growth by assumption. A lack of deposition by the precursor alone, or a window's upper end, is therefore no sign that it's stable. In the other limit, if its carbon can also become graphite with no barrier, which may be too easy, the precursor alone first goes on depositing at 175 °C in rev-vdW-DF2. Only bare C atoms and chains become graphite, so any other fragments can jam the face, and delay that by over 100 K.", "rev-vdW-DF2": 0.0, "r²SCAN+rVV10": 0.0, "optB88-vdW": 0.0, "RPBE": 0.0}], "agreement": {"margin": 25.0, "all methods but RPBE": {"on_each_member's_sign": {"agree": 0, "disagree": 0, "too_close_to_tell": 3}, "on_each_pair's_order": {"agree": 0, "disagree": 0, "too_close_to_tell": 3}}, "all methods": {"on_each_member's_sign": {"agree": 0, "disagree": 0, "too_close_to_tell": 3}, "on_each_pair's_order": {"agree": 0, "disagree": 0, "too_close_to_tell": 3}}, "r²SCAN+rVV10 against rev-vdW-DF2": {"on_each_member's_sign": {"agree": 0, "disagree": 0, "too_close_to_tell": 3}, "on_each_pair's_order": {"agree": 0, "disagree": 0, "too_close_to_tell": 3}, "mean_difference": 0.0, "mean_absolute_difference_as_percent_of_the_mean_size": null, "mean_absolute_difference_in_changes_between_members_as_percent_of_their_mean_size": null}, "optB88-vdW against rev-vdW-DF2": {"on_each_member's_sign": {"agree": 0, "disagree": 0, "too_close_to_tell": 3}, "on_each_pair's_order": {"agree": 0, "disagree": 0, "too_close_to_tell": 3}, "mean_difference": 0.0, "mean_absolute_difference_as_percent_of_the_mean_size": null, "mean_absolute_difference_in_changes_between_members_as_percent_of_their_mean_size": null}, "RPBE against rev-vdW-DF2": {"on_each_member's_sign": {"agree": 0, "disagree": 0, "too_close_to_tell": 3}, "on_each_pair's_order": {"agree": 0, "disagree": 0, "too_close_to_tell": 3}, "mean_difference": 0.0, "mean_absolute_difference_as_percent_of_the_mean_size": null, "mean_absolute_difference_in_changes_between_members_as_percent_of_their_mean_size": null}}}]}